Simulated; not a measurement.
{"material": "amorphous Si₅₈Y₂₉Ta₁₃ oxynitride with 12% N", "family": "silicate, aluminate and oxynitride glasses", "design": {"Al": 0, "Mg": 0, "Sr": 0, "La": 0, "Y": 29, "Sc": 0, "Ta": 13, "Ti": 0, "nitrogen": 12}, "nominal_atomic_percent": {"Si": 20.63, "Y": 10.31, "Ta": 4.62, "O": 56.7, "N": 7.73}, "method": "One small cell of this glass, which a learned potential quenched from the melt. r²SCAN in the DFT code relaxed the atoms without spin, in a cell whose volume the potential had set, and HSE06 was run on the result. A gap lies between a cell's highest filled and lowest empty levels at Γ, so tail and defect states count. The formation energy is from the elements' crystals and O₂ and N₂ molecules, with no correction. The quench is many orders of magnitude faster than any real melt's, and the glass has no hydrogen or pores, so a deposited film may be denser or lighter. This composition may crystallise, unmix or lose nitrogen when it is really melted.", "check_against_measurements": "None of these values has been checked against measurements.", "atoms_in_the_cell": {"N": 6, "O": 46, "Si": 17, "Ta": 3, "Y": 9}, "shows_crystalline_order": false, "formation_energy_ev_per_atom": -2.929, "r2scan_gap_ev": 4.201, "hse06_gap_ev": 5.23, "relaxation": {"converged": true, "steps": 14, "energy_change_ev": -0.264, "largest_force_left_ev_per_angstrom": 0.046}, "structure_from_the_learned_potential": {"cubic_cell_side_angstrom": 10.378, "positions_angstrom": {"N": [[4.81, 4.266, 4.265], [0.273, 5.38, 2.359], [6.721, 8.505, 1.968], [1.156, 8.528, 5.962], [2.839, 2.363, 5.09], [2.866, 5.238, 8.689]], "O": [[9.142, 2.985, 2.162], [8.787, 3.944, 4.216], [2.996, 9.827, 4.355], [6.055, 9.327, 7.676], [4.626, 1.476, 3.42], [0.304, 9.349, 3.705], [9.775, 9.41, 0.758], [4.446, 6.712, 5.744], [7.817, 1.945, 7.305], [2.332, 2.646, 8.522], [1.989, 7.394, 3.558], [6.767, 0.821, 9.491], [2.035, 1.134, 2.692], [9.285, 0.553, 9.007], [2.052, 4.969, 4.563], [10.266, 6.286, 4.788], [8.85, 9.725, 6.114], [4.32, 3.742, 0.205], [1.154, 4.042, 10.311], [6.605, 2.979, 2.578], [6.611, 4.688, 10.19], [1.267, 6.755, 0.257], [6.191, 8.992, 4.755], [0.96, 0.924, 0.268], [6.809, 2.452, 4.821], [4.713, 3.343, 7.44], [8.046, 5.136, 8.195], [3.071, 8.536, 7.822], [2.102, 0.439, 6.976], [4.254, 0.816, 8.706], [5.137, 6.363, 8.551], [0.81, 9.236, 8.775], [5.929, 6.581, 3.637], [2.968, 3.635, 2.531], [7.924, 5.483, 2.208], [9.326, 5.408, 0.059], [0.383, 4.36, 7.642], [8.49, 2.924, 9.703], [4.807, 6.873, 0.806], [8.94, 7.14, 6.767], [8.375, 7.887, 3.823], [6.815, 5.616, 5.932], [7.25, 7.615, 10.02], [4.807, 0.725, 6.138], [5.06, 9.179, 10.119], [8.527, 1.046, 3.702]], "Si": [[3.084, 1.11, 3.932], [5.496, 5.743, 5.037], [8.076, 1.598, 8.834], [5.544, 2.761, 3.854], [5.55, 10.258, 8.957], [5.946, 8.052, 0.579], [1.689, 9.31, 7.395], [9.153, 4.573, 2.691], [1.608, 4.119, 8.618], [1.682, 8.803, 4.353], [0.054, 10.214, 9.851], [3.083, 3.816, 4.133], [6.737, 8.05, 3.557], [8.027, 2.559, 3.49], [8.131, 4.501, 9.652], [0.526, 5.402, 0.621], [1.11, 6.012, 3.771]], "Ta": [[3.533, 1.779, 7.067], [4.642, 4.565, 8.881], [9.577, 8.229, 5.395]], "Y": [[4.401, 8.828, 6.07], [2.604, 2.4, 0.742], [9.114, 4.894, 6.325], [7.11, 0.52, 5.837], [7.031, 7.109, 7.831], [5.668, 5.015, 1.772], [8.736, 7.553, 1.346], [10.251, 0.666, 2.338], [3.16, 7.27, 9.605]]}}, "structure_relaxed_by_dft": {"cubic_cell_side_angstrom": 10.378, "positions_angstrom": {"N": [[4.794, 4.253, 4.272], [0.334, 5.341, 2.439], [6.761, 8.5, 1.972], [1.124, 8.59, 5.976], [2.812, 2.354, 5.042], [2.575, 5.37, 8.561]], "O": [[9.123, 3.02, 2.139], [8.794, 3.905, 4.24], [2.964, 9.856, 4.351], [6.025, 9.293, 7.641], [4.619, 1.485, 3.373], [0.296, 9.362, 3.644], [9.743, 9.463, 0.702], [4.649, 6.69, 5.917], [7.851, 1.988, 7.246], [2.488, 2.784, 8.6], [1.979, 7.403, 3.644], [6.876, 0.788, 9.409], [2.055, 1.133, 2.62], [9.389, 0.565, 8.856], [2.115, 4.995, 4.625], [10.258, 6.231, 4.866], [8.862, 9.715, 6.126], [4.283, 3.829, 0.104], [1.165, 4.031, 10.366], [6.592, 3.028, 2.565], [6.829, 4.661, 0.084], [1.346, 6.756, 0.393], [6.178, 9.024, 4.721], [0.992, 0.944, 0.221], [6.804, 2.429, 4.788], [4.594, 3.387, 7.176], [8.019, 5.13, 8.28], [3.098, 8.568, 7.809], [2.074, 0.483, 7.068], [4.361, 0.889, 8.631], [5.037, 6.162, 8.703], [0.87, 9.187, 8.828], [5.925, 6.58, 3.667], [2.959, 3.662, 2.51], [7.999, 5.579, 2.321], [9.421, 5.421, 0.094], [0.229, 4.102, 7.691], [8.593, 2.9, 9.656], [4.757, 6.983, 0.843], [8.847, 7.121, 6.817], [8.372, 7.888, 3.878], [6.877, 5.434, 5.905], [7.183, 7.613, 9.999], [4.797, 0.724, 6.066], [5.093, 9.266, 10.124], [8.528, 1.054, 3.666]], "Si": [[3.07, 1.121, 3.882], [5.555, 5.686, 5.04], [8.158, 1.612, 8.759], [5.549, 2.764, 3.832], [5.609, 10.274, 8.917], [5.926, 8.106, 0.589], [1.702, 9.325, 7.418], [9.177, 4.587, 2.742], [1.471, 4.087, 8.648], [1.633, 8.844, 4.364], [0.075, 10.24, 9.814], [3.08, 3.818, 4.118], [6.75, 8.044, 3.569], [8.019, 2.567, 3.453], [8.214, 4.476, 9.728], [0.589, 5.403, 0.715], [1.119, 6.009, 3.863]], "Ta": [[3.549, 1.755, 6.995], [4.25, 4.488, 8.704], [9.522, 8.18, 5.469]], "Y": [[4.412, 8.818, 6.018], [2.65, 2.415, 0.722], [9.028, 4.817, 6.361], [7.139, 0.523, 5.799], [6.87, 6.96, 7.836], [5.654, 5.062, 1.708], [8.709, 7.547, 1.298], [10.252, 0.652, 2.294], [3.122, 7.308, 9.615]]}}, "run_times": ["a learned potential's quench at 7 K/ps in LAMMPS, 4 melts to a run, 4 runs (399 to 402 atoms): 3,820 to 4,298 s each on 4 vCPUs (AMD EPYC).", "a learned potential's quench of 6 small cells in LAMMPS (79 atoms): 237 s on 4 vCPUs (AMD EPYC).", "r²SCAN relaxation, 6 runs (79 to 81 atoms): 22 to 61 s each on 16 vCPUs (AMD EPYC, Intel Xeon).", "r²SCAN single point, 6 runs (79 to 81 atoms): 6 to 11 s each on 16 vCPUs (AMD EPYC, Intel Xeon).", "HSE06 single point, 6 runs (79 to 81 atoms): 13 to 23 s each on 16 vCPUs (AMD EPYC, Intel Xeon)."]}